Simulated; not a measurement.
{"formula": "La4Al3Sn", "space_group": "Pmm2", "property": "Bader charges", "method": {"name": "r²SCAN, with Bader's analysis of the density", "program": "our DFT code", "known_error": "In our tests on over 100 crystals, our DFT code's and VASP's mean charges of an element differed by 0.01 e in the median, and by about 0.3 e at most, in perchlorates, where our DFT code's match a calculation with all the electrons."}, "notes": ["Sites are numbered by element in the order of the structure's list, and are given only where an element's atoms differ by 0.05 e or more.", "A Bader charge is not an oxidation state: in a salt it's usually smaller, and in an alloy it also counts how the atoms share the space.", "Our own script averages the atoms' charges, and gives any maximum of the density on a bond between two like atoms of a non-metal or metalloid to those atoms.", "Electrons between the atoms, as in an electride, count as an atom's unless the density has a maximum there.", "The values leave out spin–orbit coupling.", "The remaining notes are on the crystal's structure and ground state.", "r²SCAN can give a metal moments that are too large, or that the real one lacks, and can choose the wrong order."], "structure": {"cell": {"a": 4.378, "b": 4.719, "c": 11.853}, "sites": [["La", "1a", 0, 0, 0], ["La", "1b", 0, 0.5, 0.4948], ["La", "1c", 0.5, 0, 0.7109], ["La", "1d", 0.5, 0.5, 0.2177], ["Al", "1a", 0, 0, 0.2901], ["Al", "1b", 0, 0.5, 0.7821], ["Al", "1c", 0.5, 0, 0.4212], ["Sn", "1d", 0.5, 0.5, 0.9264]], "relaxed_in": "r²SCAN", "starting_structure": "a guess, made by putting other elements into a known structure and scaling its cell"}, "values": {"mean_charges_e": {"La": 1.23, "Al": -1.0, "Sn": -1.91}, "charges_of_unlike_sites_e": {"La1": 1.27, "La2": 1.21, "La3": 1.23, "La4": 1.21, "Al1": -1.23, "Al2": -0.55, "Al3": -1.24}, "mean_basin_volumes_Å3": {"La": 28.0, "Al": 31.0, "Sn": 39.9}}, "ground_state": {"method": "r²SCAN", "program": "our DFT code", "energy_above_hull_meV_per_atom": 48, "magnetic_order": "antiferromagnetic"}, "run_times": {"this_property": ["Our DFT code, r²SCAN single point with Bader charges, 2 runs (16 atoms, 216 k-points, spin-polarised): 2.4 to 4.4 min each on 16 vCPUs (AMD EPYC)."]}}